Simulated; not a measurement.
{"property": "how strain changes a point defect's energies", "host": "rutile GeO2", "formula": "GeO2", "defect": "Al on a site of Ge paired with F on a site of O", "symbol": "Al_Ge–F_O", "method": "Plane-wave PAW DFT, in a supercell of 144 sites with one k-point away from Γ, Gaussian smearing of 0.01 eV and no symmetry, at 0 K and without vibrations, dispersion or spin–orbit coupling. Each charge starts from its own lowest site, structure and spin, which a search of many sites, rebonded shapes and random moves had found in r²SCAN and HSE06, without strain and with an older build. HSE06 relaxed the atoms to 0.005 eV/Å without strain, and to 0.01 at each strain of the series. DD-r²SCAN and r²SCAN each moved the atoms again, without strain. Each method has its own lattice and elastic constants, and its cutoff's middle is 510 eV in HSE06, 570 eV in DD-r²SCAN and 570 eV in r²SCAN. DD-r²SCAN is a dielectric-dependent global hybrid on r²SCAN, whose 24.9% of exact exchange is the inverse of r²SCAN's optical permittivity. G₀W₀ gives only the slope of the host's gap, on r²SCAN's orbitals and lattice and among 4×4×4 k-points, and warned that its gap or screening isn't converged. Each relaxed cell was searched for lower electronic states. A strained one starts from the unstrained structure and magnetic order, so another form may come lower under strain. Dipoles come from the stress less the perfect supercell's, averaged over the defect's own symmetry.", "known_error": "Against measurements, and as a share of their mean size, HSE06 missed the volumes of 12 dopants in Si, Ge, GaAs and diamond by 20% on average, the pressure shifts of 16 levels in Si, Ge, GaAs and InP by 19%, and the traceless dipoles of 6 defects in Si and diamond by 26%, with every clear sign right. Most of those levels' shifts are largely the band's own. No other host was checked, and so no oxide or nitride.", "definitions": "Strain and stress are positive in tension. The conventional cell's a lies along x and its b in the plane of x and y, and tensors are listed as xx, yy, zz, yz, xz and xy. The elastic dipole is minus the formation energy's slope in the strain, with the atoms' chemical potentials fixed. The relaxation volume is that energy's slope in the pressure, where 1 Å³ is 6.24 meV/GPa. It's the crystal's change of volume at a fixed number of sites. An atom's listed neighbours are only its nearest, and may leave out bonds that are over about a tenth longer. Under biaxial strain the crystal is a film on the named plane with a free face, and under uniaxial stress a bar along the named direction with free sides, both by linear elasticity. The values hold only for the printed form and its copies under the host's symmetry. Any form on an unlike site or along an unlike bond wasn't strained, though it can lie close in energy and have slopes of the other sign.", "notes": [], "host_crystal": {"space_group": "P4_2/mnm", "a_b_c_Å": {"HSE06": [4.408, 4.408, 2.861], "DD-r²SCAN": [4.369, 4.369, 2.844], "r²SCAN": [4.412, 4.412, 2.87]}, "volume_per_atom_Å3": {"HSE06": 9.27, "DD-r²SCAN": 9.05, "r²SCAN": 9.31}, "bulk_modulus_GPa": {"HSE06": 244, "DD-r²SCAN": 274, "r²SCAN": 241}, "elastic_constants_in_HSE06_GPa": {"C11": 330, "C12": 179, "C13": 183, "C33": 603, "C44": 158, "C66": 261}, "band_gap_eV": {"HSE06": 3.85, "DD-r²SCAN": 5.43, "r²SCAN": 2.5}, "gap_under_pressure_meV_per_GPa": {"HSE06": 52.8, "DD-r²SCAN": 52.1, "r²SCAN": 51.4, "G₀W₀": 64.3}}, "states": [{"charge": 0, "net_spin_μB": 0, "structure_in_HSE06": {"point_group_within_0.1_Å": "m", "in_words": "One F has 1 Al at 1.94 Å and 2 Ge at 2.01 to 2.09 Å, and lies on a site of O, which in the perfect crystal has 3 neighbours at a mean 1.89 Å. One Al has 5 O at 1.82 to 1.91 Å and 1 F at 1.94 Å, and lies on a site of Ge, which in the perfect crystal has 6 neighbours at a mean 1.89 Å.", "nearest_atoms_Å": ["F -0.45 0.45 0.73", "Al 0.45 -0.45 -0.73", "O 1.27 -1.27 -2.14", "O -0.45 0.45 -2.11", "O 1.24 -1.24 0.76", "O 1.74 0.95 -0.67", "O -0.95 -1.74 -0.67", "Ge 0.49 -0.49 2.24", "Ge -1.93 1.93 0.75"]}, "Bader_charges_and_volumes_in_HSE06": "F -0.83 e and 10.4 Å³; Al +2.60 e and 3.1 Å³; the perfect host's Ge +2.64 e and 5.9 Å³; the perfect host's O -1.32 e and 11.0 Å³", "elastic_dipole_eV": {"HSE06": [1.5, 1.5, -0.3, -0.8, 0.8, -4.3], "DD-r²SCAN": [1.5, 1.5, -0.1, -0.8, 0.8, -4.3], "r²SCAN": [1.2, 1.2, -0.5, -0.8, 0.8, -4.1]}, "relaxation_volume_Å3": {"HSE06": 0.8, "DD-r²SCAN": 0.7, "r²SCAN": 0.6}, "slopes_of_the_formation_energy": {"meV_per_%_of_biaxial_strain": {"(0 0 1)": {"HSE06": -32, "DD-r²SCAN": -32, "r²SCAN": -27}}, "meV_per_%_of_strain_under_uniaxial_stress": {"[1 0 0]": {"HSE06": -9, "DD-r²SCAN": -8, "r²SCAN": -7}}}}], "agreement_of_the_methods": "Each of the defect's volumes and slopes has 3 methods. Of the 3 that aren't close to zero, they agree on every sign, and their range is a median 18% of the largest size.", "series_in_HSE06": {"hydrostatic_pressure": {"volume_change_%": [-1.5, 0.0, 1.5], "pressure_GPa": [3.84, 0.0, -3.49], "band_gap_eV": [4.052, 3.854, 3.665], "charge_0": {"change_in_formation_energy_meV": [17, 0, -21], "mean_distance_from_F_to_its_1_nearest_Al_Å": [1.938, 1.941, 1.942], "mean_distance_from_Al_to_its_5_nearest_O_Å": [1.866, 1.877, 1.888]}}, "biaxial_strain_on_(0 0 1)": {"strain_%": [-2.0, -1.0, 0.0, 1.0, 2.0], "stress_GPa": [-8.97, -4.23, 0.0, 3.73, 6.98], "volume_change_per_unit_strain": 1.39, "band_gap_eV": [4.126, 3.977, 3.854, 3.756, 3.685], "charge_0": {"change_in_formation_energy_meV": [46, 27, 0, -37, -86], "mean_distance_from_F_to_its_1_nearest_Al_Å": [1.959, 1.952, 1.941, 1.927, 1.912], "mean_distance_from_Al_to_its_5_nearest_O_Å": [1.857, 1.867, 1.877, 1.887, 1.896]}}, "uniaxial_stress_along_[1 0 0]": {"strain_%": [-1.0, 0.0, 1.0], "stress_GPa": [-2.19, 0.0, 2.19], "volume_change_per_unit_strain": 0.38, "band_gap_eV": [3.891, 3.854, 3.829], "charge_0": {"change_in_formation_energy_meV": [8, 0, -10], "mean_distance_from_F_to_its_1_nearest_Al_Å": [1.944, 1.941, 1.937], "mean_distance_from_Al_to_its_5_nearest_O_Å": [1.874, 1.877, 1.88]}}}, "run_times": ["HSE06 relaxation and search for lower states of the perfect supercell, in the DFT code (144 atoms): 21 s on one H200.", "HSE06 relaxation and search for lower states, in the DFT code (144 atoms): 28 s on one H100.", "HSE06 relaxations and searches for lower states under strain of the perfect supercell, in the DFT code, 2 runs (144 atoms): 35 to 42 s each on one H200.", "HSE06 relaxations and searches for lower states under strain of the perfect supercell, in the DFT code (144 atoms): 75 s on one H100.", "HSE06 relaxations and searches for lower states under strain, in the DFT code (144 atoms): 152 s on one H100.", "DD-r²SCAN relaxation and search for lower states of the perfect supercell, in the DFT code (144 atoms): 28 s on one H200.", "DD-r²SCAN relaxation and search for lower states, in the DFT code (144 atoms): 36 s on one H100.", "r²SCAN relaxation and search for lower states of the perfect supercell, in the DFT code (144 atoms): 155 s on 8 vCPUs (Intel Xeon).", "r²SCAN relaxation and search for lower states, in the DFT code (144 atoms): 176 s on 8 vCPUs (AMD EPYC 9755)."]}